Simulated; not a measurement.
{"formula": "Y3Co8", "space_group": "Im-3m", "property": "Bader charges", "method": {"name": "r²SCAN, with Bader's analysis of the density", "program": "our DFT code", "known_error": "In our tests on over 100 crystals, our DFT code's and VASP's mean charges of an element differed by 0.01 e in the median, and by about 0.3 e at most, in perchlorates, where our DFT code's match a calculation with all the electrons."}, "notes": ["Sites are numbered by element in the order of the structure's list, and are given only where an element's atoms differ by 0.05 e or more.", "A Bader charge is not an oxidation state: in a salt it's usually smaller, and in an alloy it also counts how the atoms share the space.", "Our own script averages the atoms' charges, and gives any maximum of the density on a bond between two like atoms of a non-metal or metalloid to those atoms.", "Electrons between the atoms, as in an electride, count as an atom's unless the density has a maximum there.", "The remaining notes are on the crystal's structure and ground state.", "r²SCAN can give a metal moments that are too large, or that the real one lacks, and can choose the wrong order."], "structure": {"cell": {"a": 8.774}, "sites": [["Y", "12e", 0.2841, 0, 0], ["Co", "8c", 0.25, 0.25, 0.25], ["Co", "24h", 0, 0.3342, 0.3342]], "relaxed_in": "r²SCAN", "starting_structure": "a guess, made by putting other elements into another crystal's structure, and relaxing or resizing it with learned potentials"}, "values": {"mean_charges_e": {"Y": 1.46, "Co": -0.52}, "charges_of_unlike_sites_e": {"Co1": -0.57, "Co2": -0.5}, "mean_basin_volumes_Å3": {"Y": 15.8, "Co": 14.9}, "electrons_outside_the_atoms_per_formula_unit": 0.26}, "ground_state": {"method": "r²SCAN", "program": "our DFT code", "energy_above_hull_meV_per_atom": 0, "magnetic_order": "ferromagnetic"}, "notes_on_the_results": {"notes": ["The density has maxima away from the nuclei, whose 0.26 electrons per formula unit belong to no atom."]}, "run_times": {"this_property": ["Our DFT code, r²SCAN single point with Bader charges (22 atoms, 7×7×7 k-mesh, spin-polarised): 52 s on 16 vCPUs (Intel Xeon)."]}}